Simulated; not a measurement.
{"formula": "Cs3Tm(PO4)2", "space_group": "P-3m1", "property": "orbital make-up of the electronic states", "method": {"name": "r²SCAN, with Löwdin's projections of the states", "program": "our DFT code", "known_error": "In our tests on 61 crystals, our DFT code and VASP agreed within 0.05 eV on a centre and 1 point on a share nine times in ten, but another choice of orbitals often changes a share by 10 to 60% of itself, and typically moves a centre by 0.1 eV, or by 0.3 for an early metal's d and 0.7 for a metal's p."}, "notes": ["Our DFT code projects the states on free atoms' orbitals, made orthogonal by Löwdin's method, and our own script averages over energy, so counts and shares are approximate.", "A shell's centre is the mean energy of the middle 80% of its filled states, over all its element's atoms, and its marks are the means around their 10% and 90% points. Its count includes its share of the bonds, so a formally empty shell has one too.", "What a shell has below the lowest energy that is counted, as in the 2s bands of N, O and F, is left out, so its count can be short.", "Energies are from the valence-band top, and states are counted down to −12 eV, or −17 for Cs 5p. A shell may have gaps between its marks, so its centre is a mean and needn't be a level. Weight in a distant band can pull a mark far out, and the centre too.", "The shares of the highest filled and the lowest empty state are means over any states that are degenerate with them. Those within 0.3 eV can differ, since a flatter band nearby can outweigh that state.", "The empty d shell of Cs isn't projected on, so the other atoms' shares take in part of that weight.", "The d shell of Tm is wide enough to take in part of the neighbours' states, so its weight in the filled states can be too high.", "These states are calculated without spin–orbit coupling, which would split Cs 5p.", "The remaining notes are on the crystal's structure and ground state.", "Tm is calculated as trivalent, with its 4f electrons held in the core, so their moment and levels are left out. Its PAW file is pslibrary's, regenerated with an added f projector that was set by agreement with VASP.", "Tm's empty 4f level may really lie below the conduction band, and narrow the gap.", "The gap in r²SCAN is usually too narrow, unless a real 4f level lies inside it."], "caution": "Some of these results are doubtful; see the notes after them.", "values": {"filled_shells": {"Cs 5p": {"electrons_per_atom": 5.9, "centre_eV": -6.68, "lower_mark_eV": -7.5, "upper_mark_eV": -5.1}, "Tm 5d": {"electrons_per_atom": 1.3, "centre_eV": -3.65, "lower_mark_eV": -7.2, "upper_mark_eV": -0.9}, "P 3p": {"electrons_per_atom": 1.1, "centre_eV": -4.68, "lower_mark_eV": -6.4, "upper_mark_eV": -2.5}, "O 2p": {"electrons_per_atom": 5.1, "centre_eV": -2.28, "lower_mark_eV": -5.8, "upper_mark_eV": -0.2}}, "shares_within_0.3_eV_of_the_valence_band_top_percent": {"O 2p": 98, "the rest": 2}, "shares_within_0.3_eV_of_the_conduction_band_bottom_percent": {"Tm 5d": 31, "P 3p": 7, "O 2p": 2, "the rest": 60}, "shares_of_the_highest_filled_state_percent": {"O 2p": 98, "the rest": 1}, "shares_of_the_lowest_empty_state_percent": {"Tm 5d": 25, "P 3p": 6, "O 2p": 1, "the rest": 68}}, "structure": {"cell": {"a": 5.724, "c": 8.569}, "sites": [["Cs", "1a", 0, 0, 0], ["Cs", "2d", "1/3", "2/3", 0.2279], ["Tm", "1b", 0, 0, 0.5], ["P", "2d", "1/3", "2/3", 0.704], ["O", "2d", "1/3", "2/3", 0.8822], ["O", "6i", 0.1856, 0.8144, 0.6439]], "relaxed_in": "r²SCAN", "starting_structure": "a guess, made by putting other elements into another crystal's structure, and relaxing or resizing it with learned potentials"}, "ground_state": {"method": "r²SCAN", "program": "our DFT code", "energy_above_hull_meV_per_atom": 0, "magnetic_order_without_4f_moments": "none"}, "notes_on_the_results": {"notes": ["The highest energy at which Cs 5p holds most of the states is −5.92 eV, and the next band begins 0.30 eV above that.", "The rest of the states lies in shells that aren't named, such as most elements' outer s, or in no orbital, as between the atoms. At the conduction-band bottom it is so large that the named shells are a poor description. Most metals' empty p shells aren't projected on, so their neighbours' counts and shares take in part of that weight."]}, "run_times": {"this_property": ["Our DFT code, r²SCAN single point with density of states (14 atoms, 75 k-points, 847-point k-mesh for the density of states): 22 s on 16 vCPUs (Intel Xeon)."]}}